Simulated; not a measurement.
{"series": "O replaced by S (9 for each (1×1) cell), on bare (111) faces of the class: oxide", "what_changes": "the material, and with it the slab's cell and thickness", "about": "These values are gathered from the members' own records, and the series may have further members that aren't given here. A pair of members is compared in the methods that have both. The methods disagree on it if two put it in opposite orders, each by more than any stated margin, and it's otherwise too close to tell if one is within that margin. Signs are counted likewise. A percentage is null where the mean size is within the margin. Agreement between methods doesn't show that they're right.", "quantities": [{"quantity": "the mean energy of O(surface) + H₂S(g) → S(surface) + H₂O(g), in eV", "methods_and_checks": ["r²SCAN+rVV10, on the lowest structures that a search on learned potentials and DFT's relaxations found. A mean or a change counts from the starting surface. RPBE, rev-vdW-DF2 and HSE06 are single points on the r²SCAN+rVV10 structures and lattice, and of those only rev-vdW-DF2 has dispersion. The cell keeps the untreated lattice, so a modified layer can be strained. Energies have no zero-point, thermal or spin–orbit terms, and none is a barrier. These values haven't been checked against measurements."], "members": [{"member": "bare bixbyite In₂O₃(111), at 5.1 per nm²", "note": "The added atoms lie on the surface, and break none of its back bonds.", "r²SCAN+rVV10": -1.01, "RPBE": -0.85, "rev-vdW-DF2": -0.97, "HSE06": -1.11}, {"member": "bare bixbyite Y₂O₃(111), at 4.6 per nm²", "note": "Back bonds broken in the cell, besides those of the atoms that were exchanged: 3. Added atoms that lie beneath a neighbour: 1. Atoms other than H, N, O, S and halogens that lie over 1.2 Å from the starting places that they best match: 1 Y (up to 1.3 Å). New bonds among the surface's own atoms: 1 Y–O.", "r²SCAN+rVV10": 0.03, "RPBE": 0.12, "rev-vdW-DF2": 0.13, "HSE06": -0.04}], "agreement": {"margin": 0.03, "all methods": {"on_each_member's_sign": {"agree": 1, "disagree": 1}, "on_each_pair's_order": {"agree": 1, "disagree": 0}}, "RPBE against r²SCAN+rVV10": {"on_each_member's_sign": {"agree": 1, "disagree": 0, "too_close_to_tell": 1}, "on_each_pair's_order": {"agree": 1, "disagree": 0}, "mean_difference": 0.125, "mean_absolute_difference_as_percent_of_the_mean_size": 24.0, "mean_absolute_difference_in_changes_between_members_as_percent_of_their_mean_size": 6.7}, "rev-vdW-DF2 against r²SCAN+rVV10": {"on_each_member's_sign": {"agree": 1, "disagree": 0, "too_close_to_tell": 1}, "on_each_pair's_order": {"agree": 1, "disagree": 0}, "mean_difference": 0.07, "mean_absolute_difference_as_percent_of_the_mean_size": 13.5, "mean_absolute_difference_in_changes_between_members_as_percent_of_their_mean_size": 5.8}, "HSE06 against r²SCAN+rVV10": {"on_each_member's_sign": {"agree": 1, "disagree": 0, "too_close_to_tell": 1}, "on_each_pair's_order": {"agree": 1, "disagree": 0}, "mean_difference": -0.085, "mean_absolute_difference_as_percent_of_the_mean_size": 16.3, "mean_absolute_difference_in_changes_between_members_as_percent_of_their_mean_size": 2.9}}}, {"quantity": "the rise of the vacuum level over the slab's inside, in eV", "methods_and_checks": [{"for": ["bare bixbyite In₂O₃(111), at 5.1 per nm²"], "about": "r²SCAN+rVV10, on the lowest structures that a search on learned potentials and DFT's relaxations found. A mean or a change counts from the starting surface. RPBE, rev-vdW-DF2 and HSE06 are single points on the r²SCAN+rVV10 structures and lattice, and of those only rev-vdW-DF2 has dispersion. The cell keeps the untreated lattice, so a modified layer can be strained. Energies have no zero-point, thermal or spin–orbit terms, and none is a barrier. These values haven't been checked against measurements."}, {"for": ["bare bixbyite Y₂O₃(111), at 4.6 per nm²"], "about": "r²SCAN+rVV10, on the lowest structures that a search on learned potentials and DFT's relaxations found. A mean or a change counts from the starting surface. RPBE, rev-vdW-DF2 and HSE06 are single points on the r²SCAN+rVV10 structures and lattice, and of those only rev-vdW-DF2 has dispersion. The cell keeps the untreated lattice, so a modified layer can be strained. Energies have no zero-point, thermal or spin–orbit terms, and none is a barrier. These values haven't been checked against measurements. A rebuilt layer's shift of levels depends on the structure that its search ended in, which all the methods share. In 76 such layers a second search moved it by a mean 22% (0.24 eV) in r²SCAN+rVV10, and by up to 2 eV, with a change of sign. It moved 78 plain overlayers' shifts by a mean 4%, and seven of those by 0.05 to 0.5 eV."}], "members": [{"member": "bare bixbyite In₂O₃(111), at 5.1 per nm²", "r²SCAN+rVV10": 0.81, "RPBE": 0.78, "rev-vdW-DF2": 0.63, "HSE06": 0.86}, {"member": "bare bixbyite Y₂O₃(111), at 4.6 per nm²", "r²SCAN+rVV10": 1.9, "RPBE": 1.86, "rev-vdW-DF2": 1.75, "HSE06": 1.94}], "agreement": {"margin": 0.03, "all methods": {"on_each_member's_sign": {"agree": 2, "disagree": 0}, "on_each_pair's_order": {"agree": 1, "disagree": 0}}, "RPBE against r²SCAN+rVV10": {"on_each_member's_sign": {"agree": 2, "disagree": 0}, "on_each_pair's_order": {"agree": 1, "disagree": 0}, "mean_difference": -0.035, "mean_absolute_difference_as_percent_of_the_mean_size": 2.6, "mean_absolute_difference_in_changes_between_members_as_percent_of_their_mean_size": 0.9}, "rev-vdW-DF2 against r²SCAN+rVV10": {"on_each_member's_sign": {"agree": 2, "disagree": 0}, "on_each_pair's_order": {"agree": 1, "disagree": 0}, "mean_difference": -0.165, "mean_absolute_difference_as_percent_of_the_mean_size": 12.2, "mean_absolute_difference_in_changes_between_members_as_percent_of_their_mean_size": 2.8}, "HSE06 against r²SCAN+rVV10": {"on_each_member's_sign": {"agree": 2, "disagree": 0}, "on_each_pair's_order": {"agree": 1, "disagree": 0}, "mean_difference": 0.045, "mean_absolute_difference_as_percent_of_the_mean_size": 3.3, "mean_absolute_difference_in_changes_between_members_as_percent_of_their_mean_size": 0.9}}}]}